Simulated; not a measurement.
{"series": "Substitutional Mn at the 1/2⟨111⟩ 71° mixed dislocation in bcc elements", "what_changes": "the host", "about": "These values are gathered from the members' own records, and the series may have further members that aren't given here. A pair of members is compared in the methods that have both. The methods disagree on it if two put it in opposite orders, each by more than any stated margin, and it's otherwise too close to tell if one is within that margin. Signs are counted likewise. A percentage is null where the mean size is within the margin. Agreement between methods doesn't show that they're right.", "quantities": [{"quantity": "the binding energy at the best place found, in eV (positive for attraction)", "methods_and_checks": ["Plane-wave PAW DFT, on periodic arrays of dislocations 1 to 4 nm apart. PBEsol relaxed the structures, or RPBE those of Fe, Co and Ni, and the other methods are single points. This kind of calculation narrowly missed its check against measurements. r²SCAN gave 9 of 13 bindings within a factor of 1.5 (median error 18%), while H in Al, N in Fe, O in Ta and Ag in Al were 36 to 70% too weak. Differences between like cases had 13 of 16 signs right, but a median error of 53%, where 50% was allowed. That covers only the hosts Al, Fe, Ni, Cu, Ag, Ta and W."], "members": [{"member": "Nb", "PBEsol": 0.68, "r²SCAN": 0.53, "RPBE": 0.63}, {"member": "Mo", "note": "Its record lists doubts.", "PBEsol": 1.04, "r²SCAN": 0.58, "RPBE": 0.78}, {"member": "Ta", "PBEsol": 0.82, "r²SCAN": 0.82, "RPBE": 0.76}, {"member": "W", "note": "Its record lists doubts.", "PBEsol": 1.33, "r²SCAN": 0.86, "RPBE": 1.06}], "agreement": {"margin": 0.03, "all methods": {"on_each_member's_sign": {"agree": 4, "disagree": 0}, "on_each_pair's_order": {"agree": 5, "disagree": 1}}, "r²SCAN against PBEsol": {"on_each_member's_sign": {"agree": 4, "disagree": 0}, "on_each_pair's_order": {"agree": 5, "disagree": 1}, "mean_difference": -0.27, "mean_absolute_difference_as_percent_of_the_mean_size": 27.9, "mean_absolute_difference_in_changes_between_members_as_percent_of_their_mean_size": 79.3}, "RPBE against PBEsol": {"on_each_member's_sign": {"agree": 4, "disagree": 0}, "on_each_pair's_order": {"agree": 5, "disagree": 0, "too_close_to_tell": 1}, "mean_difference": -0.16, "mean_absolute_difference_as_percent_of_the_mean_size": 16.5, "mean_absolute_difference_in_changes_between_members_as_percent_of_their_mean_size": 39.6}}}]}